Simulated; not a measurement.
{"series": "Thermal ALD on CoAl(110) with Al(CH3)3 and then H2", "what_changes": "the metal's precursor", "about": "These values are gathered from the members' own records, and the series may have further members that aren't given here. A pair of members is compared in the methods that have both. The methods disagree on it if two put it in opposite orders, each by more than any stated margin, and it's otherwise too close to tell if one is within that margin. Signs are counted likewise. A percentage is null where the mean size is within the margin. Agreement between methods doesn't show that they're right.", "quantities": [{"quantity": "the lowest temperature at which the film grows, limited or not, in K", "methods_and_checks": ["Our own mean-field simulations of thermal ALD on one face of the film, every 25 °C from 50 to 650 °C, with rate constants from plane-wave DFT: rev-vdW-DF2's structures and vibrations, and each functional's single points. Doses are 10 Pa of the precursor for 2 s and 100 Pa of each co-reactant for 10 s. optB88-vdW is close kin to rev-vdW-DF2, and RPBE has no dispersion, which can give a molecule a false barrier to landing. The model has only the film's own surface and buries free carbon only where a quantity says so, so it can miss the decomposition that ends a real window. It assumes that by-products never return, so that an uphill cycle can run, that a dose of Si or B limits itself, and that just one layer of a compound film can react in a cycle, and mixes freely. It also assumes that H and a co-reactant's own species don't crowd the precursor's, though in DFT's layers they do. Many windows rest on that, so a note gives rev-vdW-DF2's value with shared crowding where it differs. Each cycle has its own list of steps, whose choice can change a carbon-bearing precursor's growth hundreds of times, and decide whether there is any. A full layer can jam, since a step's products need their whole size in it, which can give a false lack of growth. Growth can be very sensitive to those sizes: making one residue 7% smaller cut one cycle's a hundredfold, and giving fragments that differ only in H their own sizes, in place of one, moved some onsets by over 200 K, in several functionals alike. Growth counts as the film's where it's near its composition, the precursor doesn't go on depositing with its residues, and no one foreign solid stays favoured, with over one atom a nm² of its foreign elements on the face, through all the doses (in unlimited growth, the precursor's) of the last cycle, or of most of the last ones where they swing. One usually is after some dose, so a real film may be impure. Growth doesn't count as self-limited where a longer dose of the precursor, or of a co-reactant with Al or Zn, was found to raise the deposit steeply, to several layers. All four functionals put every checked deposition from a halide, a carbonyl or RuO4 too far uphill, by about half of its enthalpy's mean size, so a lack of growth, or etching, may be false even where they agree. This model missed our pass mark against published processes (70% of each outcome right, and temperatures within 50 K, better than guessing their median and 75% in order). So did an earlier version, whose cases guided its changes. It ran at its own doses, on flat faces, and is fitted to no case, but wasn't built blind to any. Growth counted, self-limited or not, at any temperature that the paper tried, unless one foreign solid stayed favoured. The figures are rev-vdW-DF2's. Its new cases are too few for a pass. Of 6 processes that grew the metal, it grew it in 3, but all of those are just old cases with one more dose. In 6 that grew an oxide or a nitride, it grew no metal, but nothing else either. For 7 precursors, its temperatures of decomposition were a mean 219 K from the published ones (42% of the absolute temperature; +162 K with its sign), or 120 K (23%; +40 K) if their carbon can become graphite, against 85 K for guessing their median. Many of the published ones are only upper bounds, and one is disputed. On the old cases, which are no test of the changes, it grew the metal in 19 of the 24 that did (RPBE in 4, and rev-vdW-DF2 in 2 if every adsorbate crowds every other), and wrongly in 3 of the 11 that didn't. It was off by 78 K (16%; +58 K) in 18 lowest reported temperatures of growth, against 47 K for guessing, and by 267 K (50%; +255 K) in 8 of decomposition, or 126 K (24%; +37 K) with graphite, against 86 K. Temperatures outside 50 to 650 °C count as those ends, and without graphite 9 of the 15 precursors didn't decompose below 650 °C. Most of the processes that grew the metal burn the ligands of Ru, Rh or Ir, and none confirms the model's growth from a chloride, or of a silicide or an aluminide. The model also missed our pass mark on published processes for Co, Cu, Ni, Pt, W and four nitrides, with no silicide or aluminide among them. They were listed beforehand, but the model was then changed after runs on closely related cycles, and a few weren't calculated. In rev-vdW-DF2 it grew the metal in 13 of 15 that did (7 if every adsorbate crowds every other, and 4 in RPBE), though two of those were only a Cu precursor's own decomposition. The count stayed at 13 until more of nitrogen's steps were added, which made it 14, but that came after these results had been seen, so the gain is no test. It grew the metal in just 2 of 12 more that had been set aside as poorer tests. It grew a conducting nitride in 2 of 10 that did, and only from 450 °C. Of 28 that gave an oxide, another nitride or nothing, it wrongly grew the conductor in 11 (4 with that crowding), and nothing in 14. With O₂ or O₃ as the only co-reactant, all 12 processes of Co, Cu, Ni and W really gave oxides, but it gave the metal in 7. It was off by a mean 122 K (23% of the absolute temperature; +89 K with its sign) in 11 lowest reported temperatures of growth, most of all on the nitrides, against 79 K for guessing their median. In 11 temperatures of decomposition, many only bounds and none on Cu or Ni, it was off by 264 K (51%; +264 K), or 135 K (26%; +84 K) with graphite, against 66 K. Those figures count as 650 °C the 2 that didn't grow below that, and the 7 that didn't decompose (1 with graphite)."], "members": [{"member": "Co(CH2CHCH2)(CO)3", "note": "None up to 923 K in rev-vdW-DF2, r²SCAN+rVV10, optB88-vdW and RPBE. The cycles already deposit from 423 K in rev-vdW-DF2 (solid C), 498 K in r²SCAN+rVV10 (solid C) and 473 K in optB88-vdW (solid C), and only the favouring of that solid keeps this from counting. How much of it would form wasn't calculated. Any metal from the precursor by itself grows at this compound face's rates, though it would soon cover the face, so such growth may be false. The precursor's carbon has no sink in the model's main runs, so any that stays shuts the face, and limits the growth by assumption. A lack of deposition by the precursor alone, or a window's upper end, is therefore no sign that it's stable. In the other limit, if its carbon can also become graphite with no barrier, which may be too easy, the precursor alone first goes on depositing at 150 °C in rev-vdW-DF2. Only bare C atoms and chains become graphite, so any other fragments can jam the face, and delay that by over 100 K. In rev-vdW-DF2 at 375 to 400 °C a dose converts or removes nearly all of the main solid in the one layer within reach, so with a deeper reach it might go on."}, {"member": "Co(CO)3(NO)", "note": "None up to 923 K in rev-vdW-DF2, r²SCAN+rVV10, optB88-vdW and RPBE. The cycles already deposit from 523 K in rev-vdW-DF2 (solid AlN), 523 K in r²SCAN+rVV10 (solid AlN) and 573 K in RPBE (solid AlN), and only the favouring of that solid keeps this from counting. How much of it would form wasn't calculated. Any metal from the precursor by itself grows at this compound face's rates, though it would soon cover the face, so such growth may be false. The precursor's carbon has no sink in the model's main runs, so any that stays shuts the face, and limits the growth by assumption. A lack of deposition by the precursor alone, or a window's upper end, is therefore no sign that it's stable. In the other limit, if its carbon can also become graphite with no barrier, which may be too easy, the precursor alone still stops up to 650 °C in rev-vdW-DF2. Other residues, or fragments that don't reach bare C, can still shut the face, so that is no sign of stability either. Growth counts as self-limited at 225 to 300 °C in RPBE, though it's unlimited at a lower temperature. Only thresholds tell the two apart, so it may still rise in step with the dose. At 275 °C in rev-vdW-DF2; 350 to 375 °C in r²SCAN+rVV10 the cycles don't settle, but swing, and their mean is given. Such swings need the model's uniform layer, and may not be real. In rev-vdW-DF2 at 350 to 400 °C a dose converts or removes nearly all of the main solid in the one layer within reach, so with a deeper reach it might go on. Near or below the simulated amounts of N*, DFT's layers rebuild the face or react, so their saturation is unsure, and a real face may go on reacting."}, {"member": "Co(EtCp)2", "note": "None up to 923 K in rev-vdW-DF2, r²SCAN+rVV10, optB88-vdW and RPBE. With shared crowding, 823 K. The precursor's carbon has no sink in the model's main runs, so any that stays shuts the face, and limits the growth by assumption. A lack of deposition by the precursor alone, or a window's upper end, is therefore no sign that it's stable. In the other limit, if its carbon can also become graphite with no barrier, which may be too easy, the precursor alone first goes on depositing at 550 °C in rev-vdW-DF2. Only bare C atoms and chains become graphite, so any other fragments can jam the face, and delay that by over 100 K."}, {"member": "Co(Me-amd)2", "note": "None up to 923 K in rev-vdW-DF2, r²SCAN+rVV10, optB88-vdW and RPBE. With shared crowding, 648 K. The cycles already deposit from 473 K in optB88-vdW (solid AlN), and only the favouring of that solid keeps this from counting. How much of it would form wasn't calculated. The precursor's carbon has no sink in the model's main runs, so any that stays shuts the face, and limits the growth by assumption. A lack of deposition by the precursor alone, or a window's upper end, is therefore no sign that it's stable. In the other limit, if its carbon can also become graphite with no barrier, which may be too easy, the precursor alone first goes on depositing at 150 °C in rev-vdW-DF2. Only bare C atoms and chains become graphite, so any other fragments can jam the face, and delay that by over 100 K. Each functional takes free Co(Me-amd)2 at its own lowest spin, with 1 unpaired electron in rev-vdW-DF2, but 3 in r²SCAN+rVV10. On the face they all began from rev-vdW-DF2's spin, so one that favours another may bind it too weakly, by up to several tenths of an eV. At 175 and 250 °C in optB88-vdW the cycles don't settle, but swing, and their mean is given. Such swings need the model's uniform layer, and may not be real. In rev-vdW-DF2 at 350 to 400 °C a dose converts or removes nearly all of the main solid in the one layer within reach, so with a deeper reach it might go on."}, {"member": "Co(acac)2", "note": "None up to 923 K in RPBE. With shared crowding, none. The precursor's carbon has no sink in the model's main runs, so any that stays shuts the face, and limits the growth by assumption. A lack of deposition by the precursor alone, or a window's upper end, is therefore no sign that it's stable. In the other limit, if its carbon can also become graphite with no barrier, which may be too easy, the precursor alone first goes on depositing at 600 °C in rev-vdW-DF2. Only bare C atoms and chains become graphite, so any other fragments can jam the face, and delay that by over 100 K. Each functional takes free Co(acac)2 at its own lowest spin, with 1 unpaired electron in rev-vdW-DF2, but 3 in r²SCAN+rVV10. On the face they all began from rev-vdW-DF2's spin, so one that favours another may bind it too weakly, by up to several tenths of an eV.", "rev-vdW-DF2": 798.0, "optB88-vdW": 823.0}, {"member": "Co(acac)3", "note": "None up to 923 K in rev-vdW-DF2, r²SCAN+rVV10 and RPBE. The precursor's carbon has no sink in the model's main runs, so any that stays shuts the face, and limits the growth by assumption. A lack of deposition by the precursor alone, or a window's upper end, is therefore no sign that it's stable. In the other limit, if its carbon can also become graphite with no barrier, which may be too easy, the precursor alone first goes on depositing at 550 °C in rev-vdW-DF2. Only bare C atoms and chains become graphite, so any other fragments can jam the face, and delay that by over 100 K.", "optB88-vdW": 798.0}, {"member": "Co(iPr-amd)2", "note": "None up to 923 K in rev-vdW-DF2, r²SCAN+rVV10, optB88-vdW and RPBE. As the precursor lands, a ligand already lets go of much of its hold on the metal, so its binding includes that, and its first barriers aren't those of the whole molecule. Whether a search finds such a form is partly chance, and can make similar precursors' binding differ by over 2 eV. The precursor's carbon has no sink in the model's main runs, so any that stays shuts the face, and limits the growth by assumption. A lack of deposition by the precursor alone, or a window's upper end, is therefore no sign that it's stable. In the other limit, if its carbon can also become graphite with no barrier, which may be too easy, the precursor alone first goes on depositing at 475 °C in rev-vdW-DF2. Only bare C atoms and chains become graphite, so any other fragments can jam the face, and delay that by over 100 K. Each functional takes free Co(iPr-amd)2 at its own lowest spin, with 1 unpaired electron in rev-vdW-DF2, but 3 in r²SCAN+rVV10 and 3 in RPBE. On the face they all began from rev-vdW-DF2's spin, so one that favours another may bind it too weakly, by up to several tenths of an eV."}, {"member": "Co(iPr-dad)2", "note": "None up to 923 K in rev-vdW-DF2, r²SCAN+rVV10, optB88-vdW and RPBE. The precursor's carbon has no sink in the model's main runs, so any that stays shuts the face, and limits the growth by assumption. A lack of deposition by the precursor alone, or a window's upper end, is therefore no sign that it's stable. In the other limit, if its carbon can also become graphite with no barrier, which may be too easy, the precursor alone first goes on depositing at 475 °C in rev-vdW-DF2. Only bare C atoms and chains become graphite, so any other fragments can jam the face, and delay that by over 100 K."}, {"member": "Co(tmeda)Cl2", "note": "None up to 923 K in rev-vdW-DF2, r²SCAN+rVV10 and RPBE. The cycles already deposit from 473 K in rev-vdW-DF2 (solid AlN), 598 K in r²SCAN+rVV10 (solid AlN) and 448 K in optB88-vdW (solid AlN), and only the favouring of that solid keeps this from counting. How much of it would form wasn't calculated. The precursor's carbon has no sink in the model's main runs, so any that stays shuts the face, and limits the growth by assumption. A lack of deposition by the precursor alone, or a window's upper end, is therefore no sign that it's stable. In the other limit, if its carbon can also become graphite with no barrier, which may be too easy, the precursor alone first goes on depositing at 500 °C in rev-vdW-DF2. Only bare C atoms and chains become graphite, so any other fragments can jam the face, and delay that by over 100 K. In rev-vdW-DF2 at 350 to 400 °C a dose converts or removes nearly all of the main solid in the one layer within reach, so with a deeper reach it might go on.", "optB88-vdW": 598.0}, {"member": "Co2(CO)8", "note": "None up to 923 K in rev-vdW-DF2, r²SCAN+rVV10, optB88-vdW and RPBE. The cycles already deposit from 748 K in rev-vdW-DF2 (solid C), 798 K in r²SCAN+rVV10 (solid C) and 798 K in optB88-vdW (solid C), and only the favouring of that solid keeps this from counting. How much of it would form wasn't calculated. Any metal from the precursor by itself grows at this compound face's rates, though it would soon cover the face, so such growth may be false. The precursor's carbon has no sink in the model's main runs, so any that stays shuts the face, and limits the growth by assumption. A lack of deposition by the precursor alone, or a window's upper end, is therefore no sign that it's stable. In the other limit, if its carbon can also become graphite with no barrier, which may be too easy, the precursor alone first goes on depositing at 75 °C in rev-vdW-DF2. Only bare C atoms and chains become graphite, so any other fragments can jam the face, and delay that by over 100 K."}, {"member": "CoCl2", "note": "None up to 923 K in rev-vdW-DF2 and optB88-vdW. How much of it would form wasn't calculated. For this halide the functionals may err downhill. rev-vdW-DF2's enthalpy of 1/2 [CoCl2]2(g) → Co(s) + Cl2(g) at 25 °C is 0.99 eV, 40% under ωB97M-V's 1.66 (which uses the metal's measured sublimation), and optB88-vdW's is near it. So their growth, above all by the precursor alone, may be false or begin too cold. Any metal from the precursor by itself grows at this compound face's rates, though it would soon cover the face, so such growth may be false. AlCl3 leaves as fast as its vapour pressure in the model allows at 50 °C in r²SCAN+rVV10. That rate is an upper bound, and the pressure can be several powers of ten off, so any etching, onset or end of growth there is unsure. In rev-vdW-DF2 CoCl2's dose is over 10,000 times its vapour pressure at 50 to 225 °C, so it would probably just condense there. The model doesn't let it, so any growth there may be false. Growth counts as self-limited at 350 °C in RPBE, but may not be saturated, since at up to 100 K less the deposit rises steeply with a longer dose. At 125 to 225 °C in r²SCAN+rVV10 the cycles don't settle, but swing, and their mean is given. Such swings need the model's uniform layer, and may not be real. In rev-vdW-DF2 at 225 to 400 °C a dose converts or removes nearly all of the main solid in the one layer within reach, so with a deeper reach it might go on.", "RPBE": 698.0}, {"member": "CoCp(CO)2", "note": "None up to 923 K in rev-vdW-DF2 and RPBE. How much of it would form wasn't calculated. The precursor's carbon has no sink in the model's main runs, so any that stays shuts the face, and limits the growth by assumption. A lack of deposition by the precursor alone, or a window's upper end, is therefore no sign that it's stable. In the other limit, if its carbon can also become graphite with no barrier, which may be too easy, the precursor alone first goes on depositing at 350 °C in rev-vdW-DF2. Only bare C atoms and chains become graphite, so any other fragments can jam the face, and delay that by over 100 K. At 325 °C in r²SCAN+rVV10, where no growth is given, Co starts to deposit within 200 more cycles, though perhaps not as the pure film. A functional was run so long at one temperature at most, so growth may start late at others too. At 375 °C in rev-vdW-DF2; 400 °C in optB88-vdW the cycles don't settle, but swing, and their mean is given. Such swings need the model's uniform layer, and may not be real. In rev-vdW-DF2 at 375 °C a dose converts or removes nearly all of the main solid in the one layer within reach, so with a deeper reach it might go on.", "optB88-vdW": 773.0}, {"member": "CoCp2", "note": "None up to 923 K in rev-vdW-DF2 and RPBE. How much of it would form wasn't calculated. The precursor's carbon has no sink in the model's main runs, so any that stays shuts the face, and limits the growth by assumption. A lack of deposition by the precursor alone, or a window's upper end, is therefore no sign that it's stable. In the other limit, if its carbon can also become graphite with no barrier, which may be too easy, the precursor alone first goes on depositing at 325 °C in rev-vdW-DF2. Only bare C atoms and chains become graphite, so any other fragments can jam the face, and delay that by over 100 K. At 325 °C in r²SCAN+rVV10, where no growth is given, Co starts to deposit within 200 more cycles, though perhaps not as the pure film. A functional was run so long at one temperature at most, so growth may start late at others too. At 375 °C in rev-vdW-DF2; 400 °C in optB88-vdW the cycles don't settle, but swing, and their mean is given. Such swings need the model's uniform layer, and may not be real.", "optB88-vdW": 798.0}, {"member": "CoH(PF3)4", "note": "None up to 923 K in rev-vdW-DF2, r²SCAN+rVV10, optB88-vdW and RPBE. Any metal from the precursor by itself grows at this compound face's rates, though it would soon cover the face, so such growth may be false. AlF leaves as fast as its vapour pressure in the model allows at 275 °C in rev-vdW-DF2. That rate is an upper bound, and the pressure can be several powers of ten off, so any etching, onset or end of growth there is unsure."}]}, {"quantity": "the lowest temperature at which the precursor by itself goes on depositing its metal, or a carbide, nitride, oxide or phosphide of it, in K", "methods_and_checks": ["Our own mean-field simulations of thermal ALD on one face of the film, every 25 °C from 50 to 650 °C, with rate constants from plane-wave DFT: rev-vdW-DF2's structures and vibrations, and each functional's single points. Doses are 10 Pa of the precursor for 2 s and 100 Pa of each co-reactant for 10 s. optB88-vdW is close kin to rev-vdW-DF2, and RPBE has no dispersion, which can give a molecule a false barrier to landing. The model has only the film's own surface and buries free carbon only where a quantity says so, so it can miss the decomposition that ends a real window. It assumes that by-products never return, so that an uphill cycle can run, that a dose of Si or B limits itself, and that just one layer of a compound film can react in a cycle, and mixes freely. It also assumes that H and a co-reactant's own species don't crowd the precursor's, though in DFT's layers they do. Many windows rest on that, so a note gives rev-vdW-DF2's value with shared crowding where it differs. Each cycle has its own list of steps, whose choice can change a carbon-bearing precursor's growth hundreds of times, and decide whether there is any. A full layer can jam, since a step's products need their whole size in it, which can give a false lack of growth. Growth can be very sensitive to those sizes: making one residue 7% smaller cut one cycle's a hundredfold, and giving fragments that differ only in H their own sizes, in place of one, moved some onsets by over 200 K, in several functionals alike. Growth counts as the film's where it's near its composition, the precursor doesn't go on depositing with its residues, and no one foreign solid stays favoured, with over one atom a nm² of its foreign elements on the face, through all the doses (in unlimited growth, the precursor's) of the last cycle, or of most of the last ones where they swing. One usually is after some dose, so a real film may be impure. Growth doesn't count as self-limited where a longer dose of the precursor, or of a co-reactant with Al or Zn, was found to raise the deposit steeply, to several layers. All four functionals put every checked deposition from a halide, a carbonyl or RuO4 too far uphill, by about half of its enthalpy's mean size, so a lack of growth, or etching, may be false even where they agree. This model missed our pass mark against published processes (70% of each outcome right, and temperatures within 50 K, better than guessing their median and 75% in order). So did an earlier version, whose cases guided its changes. It ran at its own doses, on flat faces, and is fitted to no case, but wasn't built blind to any. Growth counted, self-limited or not, at any temperature that the paper tried, unless one foreign solid stayed favoured. The figures are rev-vdW-DF2's. Its new cases are too few for a pass. Of 6 processes that grew the metal, it grew it in 3, but all of those are just old cases with one more dose. In 6 that grew an oxide or a nitride, it grew no metal, but nothing else either. For 7 precursors, its temperatures of decomposition were a mean 219 K from the published ones (42% of the absolute temperature; +162 K with its sign), or 120 K (23%; +40 K) if their carbon can become graphite, against 85 K for guessing their median. Many of the published ones are only upper bounds, and one is disputed. On the old cases, which are no test of the changes, it grew the metal in 19 of the 24 that did (RPBE in 4, and rev-vdW-DF2 in 2 if every adsorbate crowds every other), and wrongly in 3 of the 11 that didn't. It was off by 78 K (16%; +58 K) in 18 lowest reported temperatures of growth, against 47 K for guessing, and by 267 K (50%; +255 K) in 8 of decomposition, or 126 K (24%; +37 K) with graphite, against 86 K. Temperatures outside 50 to 650 °C count as those ends, and without graphite 9 of the 15 precursors didn't decompose below 650 °C. Most of the processes that grew the metal burn the ligands of Ru, Rh or Ir, and none confirms the model's growth from a chloride, or of a silicide or an aluminide. The model also missed our pass mark on published processes for Co, Cu, Ni, Pt, W and four nitrides, with no silicide or aluminide among them. They were listed beforehand, but the model was then changed after runs on closely related cycles, and a few weren't calculated. In rev-vdW-DF2 it grew the metal in 13 of 15 that did (7 if every adsorbate crowds every other, and 4 in RPBE), though two of those were only a Cu precursor's own decomposition. The count stayed at 13 until more of nitrogen's steps were added, which made it 14, but that came after these results had been seen, so the gain is no test. It grew the metal in just 2 of 12 more that had been set aside as poorer tests. It grew a conducting nitride in 2 of 10 that did, and only from 450 °C. Of 28 that gave an oxide, another nitride or nothing, it wrongly grew the conductor in 11 (4 with that crowding), and nothing in 14. With O₂ or O₃ as the only co-reactant, all 12 processes of Co, Cu, Ni and W really gave oxides, but it gave the metal in 7. It was off by a mean 122 K (23% of the absolute temperature; +89 K with its sign) in 11 lowest reported temperatures of growth, most of all on the nitrides, against 79 K for guessing their median. In 11 temperatures of decomposition, many only bounds and none on Cu or Ni, it was off by 264 K (51%; +264 K), or 135 K (26%; +84 K) with graphite, against 66 K. Those figures count as 650 °C the 2 that didn't grow below that, and the 7 that didn't decompose (1 with graphite)."], "members": [{"member": "Co(CH2CHCH2)(CO)3", "note": "No temperature can be given in RPBE. With shared crowding, 448 K. Any metal from the precursor by itself grows at this compound face's rates, though it would soon cover the face, so such growth may be false. The precursor's carbon has no sink in the model's main runs, so any that stays shuts the face, and limits the growth by assumption. A lack of deposition by the precursor alone, or a window's upper end, is therefore no sign that it's stable. In the other limit, if its carbon can also become graphite with no barrier, which may be too easy, the precursor alone first goes on depositing at 150 °C in rev-vdW-DF2. Only bare C atoms and chains become graphite, so any other fragments can jam the face, and delay that by over 100 K.", "rev-vdW-DF2": 423.0, "r²SCAN+rVV10": 498.0, "optB88-vdW": 398.0}, {"member": "Co(CO)3(NO)", "note": "No temperature can be given in rev-vdW-DF2, r²SCAN+rVV10 and optB88-vdW. Any metal from the precursor by itself grows at this compound face's rates, though it would soon cover the face, so such growth may be false. The precursor's carbon has no sink in the model's main runs, so any that stays shuts the face, and limits the growth by assumption. A lack of deposition by the precursor alone, or a window's upper end, is therefore no sign that it's stable. In the other limit, if its carbon can also become graphite with no barrier, which may be too easy, the precursor alone still stops up to 650 °C in rev-vdW-DF2. Other residues, or fragments that don't reach bare C, can still shut the face, so that is no sign of stability either. Near or below the simulated amounts of N*, DFT's layers rebuild the face or react, so their saturation is unsure, and a real face may go on reacting.", "RPBE": 848.0}, {"member": "Co(EtCp)2", "note": "No temperature can be given in rev-vdW-DF2, r²SCAN+rVV10, optB88-vdW and RPBE. The precursor's carbon has no sink in the model's main runs, so any that stays shuts the face, and limits the growth by assumption. A lack of deposition by the precursor alone, or a window's upper end, is therefore no sign that it's stable. In the other limit, if its carbon can also become graphite with no barrier, which may be too easy, the precursor alone first goes on depositing at 550 °C in rev-vdW-DF2. Only bare C atoms and chains become graphite, so any other fragments can jam the face, and delay that by over 100 K."}, {"member": "Co(Me-amd)2", "note": "No temperature can be given in rev-vdW-DF2, r²SCAN+rVV10, optB88-vdW and RPBE. The precursor's carbon has no sink in the model's main runs, so any that stays shuts the face, and limits the growth by assumption. A lack of deposition by the precursor alone, or a window's upper end, is therefore no sign that it's stable. In the other limit, if its carbon can also become graphite with no barrier, which may be too easy, the precursor alone first goes on depositing at 150 °C in rev-vdW-DF2. Only bare C atoms and chains become graphite, so any other fragments can jam the face, and delay that by over 100 K. Each functional takes free Co(Me-amd)2 at its own lowest spin, with 1 unpaired electron in rev-vdW-DF2, but 3 in r²SCAN+rVV10. On the face they all began from rev-vdW-DF2's spin, so one that favours another may bind it too weakly, by up to several tenths of an eV."}, {"member": "Co(acac)2", "note": "No temperature can be given in rev-vdW-DF2, r²SCAN+rVV10, optB88-vdW and RPBE. The precursor's carbon has no sink in the model's main runs, so any that stays shuts the face, and limits the growth by assumption. A lack of deposition by the precursor alone, or a window's upper end, is therefore no sign that it's stable. In the other limit, if its carbon can also become graphite with no barrier, which may be too easy, the precursor alone first goes on depositing at 600 °C in rev-vdW-DF2. Only bare C atoms and chains become graphite, so any other fragments can jam the face, and delay that by over 100 K. Each functional takes free Co(acac)2 at its own lowest spin, with 1 unpaired electron in rev-vdW-DF2, but 3 in r²SCAN+rVV10. On the face they all began from rev-vdW-DF2's spin, so one that favours another may bind it too weakly, by up to several tenths of an eV."}, {"member": "Co(acac)3", "note": "No temperature can be given in rev-vdW-DF2, r²SCAN+rVV10, optB88-vdW and RPBE. The precursor's carbon has no sink in the model's main runs, so any that stays shuts the face, and limits the growth by assumption. A lack of deposition by the precursor alone, or a window's upper end, is therefore no sign that it's stable. In the other limit, if its carbon can also become graphite with no barrier, which may be too easy, the precursor alone first goes on depositing at 550 °C in rev-vdW-DF2. Only bare C atoms and chains become graphite, so any other fragments can jam the face, and delay that by over 100 K."}, {"member": "Co(iPr-amd)2", "note": "No temperature can be given in rev-vdW-DF2, r²SCAN+rVV10, optB88-vdW and RPBE. As the precursor lands, a ligand already lets go of much of its hold on the metal, so its binding includes that, and its first barriers aren't those of the whole molecule. Whether a search finds such a form is partly chance, and can make similar precursors' binding differ by over 2 eV. The precursor's carbon has no sink in the model's main runs, so any that stays shuts the face, and limits the growth by assumption. A lack of deposition by the precursor alone, or a window's upper end, is therefore no sign that it's stable. In the other limit, if its carbon can also become graphite with no barrier, which may be too easy, the precursor alone first goes on depositing at 475 °C in rev-vdW-DF2. Only bare C atoms and chains become graphite, so any other fragments can jam the face, and delay that by over 100 K. Each functional takes free Co(iPr-amd)2 at its own lowest spin, with 1 unpaired electron in rev-vdW-DF2, but 3 in r²SCAN+rVV10 and 3 in RPBE. On the face they all began from rev-vdW-DF2's spin, so one that favours another may bind it too weakly, by up to several tenths of an eV."}, {"member": "Co(iPr-dad)2", "note": "No temperature can be given in rev-vdW-DF2, r²SCAN+rVV10, optB88-vdW and RPBE. The precursor's carbon has no sink in the model's main runs, so any that stays shuts the face, and limits the growth by assumption. A lack of deposition by the precursor alone, or a window's upper end, is therefore no sign that it's stable. In the other limit, if its carbon can also become graphite with no barrier, which may be too easy, the precursor alone first goes on depositing at 475 °C in rev-vdW-DF2. Only bare C atoms and chains become graphite, so any other fragments can jam the face, and delay that by over 100 K."}, {"member": "Co(tmeda)Cl2", "note": "No temperature can be given in rev-vdW-DF2, r²SCAN+rVV10, optB88-vdW and RPBE. The precursor's carbon has no sink in the model's main runs, so any that stays shuts the face, and limits the growth by assumption. A lack of deposition by the precursor alone, or a window's upper end, is therefore no sign that it's stable. In the other limit, if its carbon can also become graphite with no barrier, which may be too easy, the precursor alone first goes on depositing at 500 °C in rev-vdW-DF2. Only bare C atoms and chains become graphite, so any other fragments can jam the face, and delay that by over 100 K."}, {"member": "Co2(CO)8", "note": "Perhaps lower in optB88-vdW and RPBE. Any metal from the precursor by itself grows at this compound face's rates, though it would soon cover the face, so such growth may be false. The precursor's carbon has no sink in the model's main runs, so any that stays shuts the face, and limits the growth by assumption. A lack of deposition by the precursor alone, or a window's upper end, is therefore no sign that it's stable. In the other limit, if its carbon can also become graphite with no barrier, which may be too easy, the precursor alone first goes on depositing at 75 °C in rev-vdW-DF2. Only bare C atoms and chains become graphite, so any other fragments can jam the face, and delay that by over 100 K.", "rev-vdW-DF2": 348.0, "r²SCAN+rVV10": 373.0, "optB88-vdW": 323.0, "RPBE": 323.0}, {"member": "CoCl2", "note": "None up to 923 K in r²SCAN+rVV10 and RPBE. For this halide the functionals may err downhill. rev-vdW-DF2's enthalpy of 1/2 [CoCl2]2(g) → Co(s) + Cl2(g) at 25 °C is 0.99 eV, 40% under ωB97M-V's 1.66 (which uses the metal's measured sublimation), and optB88-vdW's is near it. So their growth, above all by the precursor alone, may be false or begin too cold. Any metal from the precursor by itself grows at this compound face's rates, though it would soon cover the face, so such growth may be false. In rev-vdW-DF2 CoCl2's dose is over 10,000 times its vapour pressure at 50 to 225 °C, so it would probably just condense there. The model doesn't let it, so any growth there may be false.", "rev-vdW-DF2": 573.0, "optB88-vdW": 598.0}, {"member": "CoCp(CO)2", "note": "No temperature can be given in rev-vdW-DF2, r²SCAN+rVV10, optB88-vdW and RPBE. The precursor's carbon has no sink in the model's main runs, so any that stays shuts the face, and limits the growth by assumption. A lack of deposition by the precursor alone, or a window's upper end, is therefore no sign that it's stable. In the other limit, if its carbon can also become graphite with no barrier, which may be too easy, the precursor alone first goes on depositing at 350 °C in rev-vdW-DF2. Only bare C atoms and chains become graphite, so any other fragments can jam the face, and delay that by over 100 K."}, {"member": "CoCp2", "note": "No temperature can be given in rev-vdW-DF2, r²SCAN+rVV10, optB88-vdW and RPBE. The precursor's carbon has no sink in the model's main runs, so any that stays shuts the face, and limits the growth by assumption. A lack of deposition by the precursor alone, or a window's upper end, is therefore no sign that it's stable. In the other limit, if its carbon can also become graphite with no barrier, which may be too easy, the precursor alone first goes on depositing at 325 °C in rev-vdW-DF2. Only bare C atoms and chains become graphite, so any other fragments can jam the face, and delay that by over 100 K."}, {"member": "CoH(PF3)4", "note": "None up to 923 K in RPBE. Any metal from the precursor by itself grows at this compound face's rates, though it would soon cover the face, so such growth may be false. AlF leaves as fast as its vapour pressure in the model allows at 275 °C in rev-vdW-DF2. That rate is an upper bound, and the pressure can be several powers of ten off, so any etching, onset or end of growth there is unsure.", "rev-vdW-DF2": 773.0, "r²SCAN+rVV10": 898.0, "optB88-vdW": 723.0}], "agreement": {"margin": 25.0, "all methods but RPBE": {"on_each_member's_sign": {"agree": 4, "disagree": 0}, "on_each_pair's_order": {"agree": 6, "disagree": 0}}, "all methods": {"on_each_member's_sign": {"agree": 4, "disagree": 0}, "on_each_pair's_order": {"agree": 6, "disagree": 0}}, "optB88-vdW against rev-vdW-DF2": {"on_each_member's_sign": {"agree": 4, "disagree": 0}, "on_each_pair's_order": {"agree": 6, "disagree": 0}, "mean_difference": -18.8, "mean_absolute_difference_as_percent_of_the_mean_size": 5.9, "mean_absolute_difference_in_changes_between_members_as_percent_of_their_mean_size": 15.8}, "r²SCAN+rVV10 against rev-vdW-DF2": {"on_each_member's_sign": {"agree": 3, "disagree": 0}, "on_each_pair's_order": {"agree": 3, "disagree": 0}, "mean_difference": 75.0, "mean_absolute_difference_as_percent_of_the_mean_size": 14.6, "mean_absolute_difference_in_changes_between_members_as_percent_of_their_mean_size": 23.5}}}, {"quantity": "the lowest temperature at which one dose of the precursor by itself leaves a C atom a nm² in broken ligands, in K", "methods_and_checks": ["Our own mean-field simulations of thermal ALD on one face of the film, every 25 °C from 50 to 650 °C, with rate constants from plane-wave DFT: rev-vdW-DF2's structures and vibrations, and each functional's single points. Doses are 10 Pa of the precursor for 2 s and 100 Pa of each co-reactant for 10 s. optB88-vdW is close kin to rev-vdW-DF2, and RPBE has no dispersion, which can give a molecule a false barrier to landing. The model has only the film's own surface and buries free carbon only where a quantity says so, so it can miss the decomposition that ends a real window. It assumes that by-products never return, so that an uphill cycle can run, that a dose of Si or B limits itself, and that just one layer of a compound film can react in a cycle, and mixes freely. It also assumes that H and a co-reactant's own species don't crowd the precursor's, though in DFT's layers they do. Many windows rest on that, so a note gives rev-vdW-DF2's value with shared crowding where it differs. Each cycle has its own list of steps, whose choice can change a carbon-bearing precursor's growth hundreds of times, and decide whether there is any. A full layer can jam, since a step's products need their whole size in it, which can give a false lack of growth. Growth can be very sensitive to those sizes: making one residue 7% smaller cut one cycle's a hundredfold, and giving fragments that differ only in H their own sizes, in place of one, moved some onsets by over 200 K, in several functionals alike. Growth counts as the film's where it's near its composition, the precursor doesn't go on depositing with its residues, and no one foreign solid stays favoured, with over one atom a nm² of its foreign elements on the face, through all the doses (in unlimited growth, the precursor's) of the last cycle, or of most of the last ones where they swing. One usually is after some dose, so a real film may be impure. Growth doesn't count as self-limited where a longer dose of the precursor, or of a co-reactant with Al or Zn, was found to raise the deposit steeply, to several layers. All four functionals put every checked deposition from a halide, a carbonyl or RuO4 too far uphill, by about half of its enthalpy's mean size, so a lack of growth, or etching, may be false even where they agree. This model missed our pass mark against published processes (70% of each outcome right, and temperatures within 50 K, better than guessing their median and 75% in order). So did an earlier version, whose cases guided its changes. It ran at its own doses, on flat faces, and is fitted to no case, but wasn't built blind to any. Growth counted, self-limited or not, at any temperature that the paper tried, unless one foreign solid stayed favoured. The figures are rev-vdW-DF2's. Its new cases are too few for a pass. Of 6 processes that grew the metal, it grew it in 3, but all of those are just old cases with one more dose. In 6 that grew an oxide or a nitride, it grew no metal, but nothing else either. For 7 precursors, its temperatures of decomposition were a mean 219 K from the published ones (42% of the absolute temperature; +162 K with its sign), or 120 K (23%; +40 K) if their carbon can become graphite, against 85 K for guessing their median. Many of the published ones are only upper bounds, and one is disputed. On the old cases, which are no test of the changes, it grew the metal in 19 of the 24 that did (RPBE in 4, and rev-vdW-DF2 in 2 if every adsorbate crowds every other), and wrongly in 3 of the 11 that didn't. It was off by 78 K (16%; +58 K) in 18 lowest reported temperatures of growth, against 47 K for guessing, and by 267 K (50%; +255 K) in 8 of decomposition, or 126 K (24%; +37 K) with graphite, against 86 K. Temperatures outside 50 to 650 °C count as those ends, and without graphite 9 of the 15 precursors didn't decompose below 650 °C. Most of the processes that grew the metal burn the ligands of Ru, Rh or Ir, and none confirms the model's growth from a chloride, or of a silicide or an aluminide. The model also missed our pass mark on published processes for Co, Cu, Ni, Pt, W and four nitrides, with no silicide or aluminide among them. They were listed beforehand, but the model was then changed after runs on closely related cycles, and a few weren't calculated. In rev-vdW-DF2 it grew the metal in 13 of 15 that did (7 if every adsorbate crowds every other, and 4 in RPBE), though two of those were only a Cu precursor's own decomposition. The count stayed at 13 until more of nitrogen's steps were added, which made it 14, but that came after these results had been seen, so the gain is no test. It grew the metal in just 2 of 12 more that had been set aside as poorer tests. It grew a conducting nitride in 2 of 10 that did, and only from 450 °C. Of 28 that gave an oxide, another nitride or nothing, it wrongly grew the conductor in 11 (4 with that crowding), and nothing in 14. With O₂ or O₃ as the only co-reactant, all 12 processes of Co, Cu, Ni and W really gave oxides, but it gave the metal in 7. It was off by a mean 122 K (23% of the absolute temperature; +89 K with its sign) in 11 lowest reported temperatures of growth, most of all on the nitrides, against 79 K for guessing their median. In 11 temperatures of decomposition, many only bounds and none on Cu or Ni, it was off by 264 K (51%; +264 K), or 135 K (26%; +84 K) with graphite, against 66 K. Those figures count as 650 °C the 2 that didn't grow below that, and the 7 that didn't decompose (1 with graphite)."], "members": [{"member": "Co(CH2CHCH2)(CO)3", "note": "None up to 923 K in RPBE. Perhaps lower in rev-vdW-DF2, r²SCAN+rVV10 and optB88-vdW. Any metal from the precursor by itself grows at this compound face's rates, though it would soon cover the face, so such growth may be false. The precursor's carbon has no sink in the model's main runs, so any that stays shuts the face, and limits the growth by assumption. A lack of deposition by the precursor alone, or a window's upper end, is therefore no sign that it's stable. In the other limit, if its carbon can also become graphite with no barrier, which may be too easy, the precursor alone first goes on depositing at 150 °C in rev-vdW-DF2. Only bare C atoms and chains become graphite, so any other fragments can jam the face, and delay that by over 100 K.", "rev-vdW-DF2": 323.0, "r²SCAN+rVV10": 323.0, "optB88-vdW": 323.0}, {"member": "Co(CO)3(NO)", "note": "None up to 923 K in rev-vdW-DF2, r²SCAN+rVV10, optB88-vdW and RPBE. Any metal from the precursor by itself grows at this compound face's rates, though it would soon cover the face, so such growth may be false. The precursor's carbon has no sink in the model's main runs, so any that stays shuts the face, and limits the growth by assumption. A lack of deposition by the precursor alone, or a window's upper end, is therefore no sign that it's stable. In the other limit, if its carbon can also become graphite with no barrier, which may be too easy, the precursor alone still stops up to 650 °C in rev-vdW-DF2. Other residues, or fragments that don't reach bare C, can still shut the face, so that is no sign of stability either. Near or below the simulated amounts of N*, DFT's layers rebuild the face or react, so their saturation is unsure, and a real face may go on reacting."}, {"member": "Co(EtCp)2", "note": "None up to 923 K in RPBE. Perhaps lower in rev-vdW-DF2, r²SCAN+rVV10 and optB88-vdW. The precursor's carbon has no sink in the model's main runs, so any that stays shuts the face, and limits the growth by assumption. A lack of deposition by the precursor alone, or a window's upper end, is therefore no sign that it's stable. In the other limit, if its carbon can also become graphite with no barrier, which may be too easy, the precursor alone first goes on depositing at 550 °C in rev-vdW-DF2. Only bare C atoms and chains become graphite, so any other fragments can jam the face, and delay that by over 100 K.", "rev-vdW-DF2": 323.0, "r²SCAN+rVV10": 323.0, "optB88-vdW": 323.0}, {"member": "Co(Me-amd)2", "note": "Perhaps lower in rev-vdW-DF2, r²SCAN+rVV10, optB88-vdW and RPBE. The precursor's carbon has no sink in the model's main runs, so any that stays shuts the face, and limits the growth by assumption. A lack of deposition by the precursor alone, or a window's upper end, is therefore no sign that it's stable. In the other limit, if its carbon can also become graphite with no barrier, which may be too easy, the precursor alone first goes on depositing at 150 °C in rev-vdW-DF2. Only bare C atoms and chains become graphite, so any other fragments can jam the face, and delay that by over 100 K. Each functional takes free Co(Me-amd)2 at its own lowest spin, with 1 unpaired electron in rev-vdW-DF2, but 3 in r²SCAN+rVV10. On the face they all began from rev-vdW-DF2's spin, so one that favours another may bind it too weakly, by up to several tenths of an eV.", "rev-vdW-DF2": 323.0, "r²SCAN+rVV10": 323.0, "optB88-vdW": 323.0, "RPBE": 323.0}, {"member": "Co(acac)2", "note": "None up to 923 K in RPBE. Perhaps lower in rev-vdW-DF2, r²SCAN+rVV10 and optB88-vdW. The precursor's carbon has no sink in the model's main runs, so any that stays shuts the face, and limits the growth by assumption. A lack of deposition by the precursor alone, or a window's upper end, is therefore no sign that it's stable. In the other limit, if its carbon can also become graphite with no barrier, which may be too easy, the precursor alone first goes on depositing at 600 °C in rev-vdW-DF2. Only bare C atoms and chains become graphite, so any other fragments can jam the face, and delay that by over 100 K. Each functional takes free Co(acac)2 at its own lowest spin, with 1 unpaired electron in rev-vdW-DF2, but 3 in r²SCAN+rVV10. On the face they all began from rev-vdW-DF2's spin, so one that favours another may bind it too weakly, by up to several tenths of an eV.", "rev-vdW-DF2": 323.0, "r²SCAN+rVV10": 323.0, "optB88-vdW": 323.0}, {"member": "Co(acac)3", "note": "None up to 923 K in RPBE. Perhaps lower in rev-vdW-DF2, r²SCAN+rVV10 and optB88-vdW. The precursor's carbon has no sink in the model's main runs, so any that stays shuts the face, and limits the growth by assumption. A lack of deposition by the precursor alone, or a window's upper end, is therefore no sign that it's stable. In the other limit, if its carbon can also become graphite with no barrier, which may be too easy, the precursor alone first goes on depositing at 550 °C in rev-vdW-DF2. Only bare C atoms and chains become graphite, so any other fragments can jam the face, and delay that by over 100 K.", "rev-vdW-DF2": 323.0, "r²SCAN+rVV10": 323.0, "optB88-vdW": 323.0}, {"member": "Co(iPr-amd)2", "note": "None up to 923 K in RPBE. Perhaps lower in rev-vdW-DF2, r²SCAN+rVV10 and optB88-vdW. As the precursor lands, a ligand already lets go of much of its hold on the metal, so its binding includes that, and its first barriers aren't those of the whole molecule. Whether a search finds such a form is partly chance, and can make similar precursors' binding differ by over 2 eV. The precursor's carbon has no sink in the model's main runs, so any that stays shuts the face, and limits the growth by assumption. A lack of deposition by the precursor alone, or a window's upper end, is therefore no sign that it's stable. In the other limit, if its carbon can also become graphite with no barrier, which may be too easy, the precursor alone first goes on depositing at 475 °C in rev-vdW-DF2. Only bare C atoms and chains become graphite, so any other fragments can jam the face, and delay that by over 100 K. Each functional takes free Co(iPr-amd)2 at its own lowest spin, with 1 unpaired electron in rev-vdW-DF2, but 3 in r²SCAN+rVV10 and 3 in RPBE. On the face they all began from rev-vdW-DF2's spin, so one that favours another may bind it too weakly, by up to several tenths of an eV.", "rev-vdW-DF2": 323.0, "r²SCAN+rVV10": 323.0, "optB88-vdW": 323.0}, {"member": "Co(iPr-dad)2", "note": "None up to 923 K in RPBE. Perhaps lower in rev-vdW-DF2, r²SCAN+rVV10 and optB88-vdW. The precursor's carbon has no sink in the model's main runs, so any that stays shuts the face, and limits the growth by assumption. A lack of deposition by the precursor alone, or a window's upper end, is therefore no sign that it's stable. In the other limit, if its carbon can also become graphite with no barrier, which may be too easy, the precursor alone first goes on depositing at 475 °C in rev-vdW-DF2. Only bare C atoms and chains become graphite, so any other fragments can jam the face, and delay that by over 100 K.", "rev-vdW-DF2": 323.0, "r²SCAN+rVV10": 323.0, "optB88-vdW": 323.0}, {"member": "Co(tmeda)Cl2", "note": "None up to 923 K in RPBE. Perhaps lower in rev-vdW-DF2, r²SCAN+rVV10 and optB88-vdW. The precursor's carbon has no sink in the model's main runs, so any that stays shuts the face, and limits the growth by assumption. A lack of deposition by the precursor alone, or a window's upper end, is therefore no sign that it's stable. In the other limit, if its carbon can also become graphite with no barrier, which may be too easy, the precursor alone first goes on depositing at 500 °C in rev-vdW-DF2. Only bare C atoms and chains become graphite, so any other fragments can jam the face, and delay that by over 100 K.", "rev-vdW-DF2": 323.0, "r²SCAN+rVV10": 323.0, "optB88-vdW": 323.0}, {"member": "Co2(CO)8", "note": "None up to 923 K in RPBE. Any metal from the precursor by itself grows at this compound face's rates, though it would soon cover the face, so such growth may be false. The precursor's carbon has no sink in the model's main runs, so any that stays shuts the face, and limits the growth by assumption. A lack of deposition by the precursor alone, or a window's upper end, is therefore no sign that it's stable. In the other limit, if its carbon can also become graphite with no barrier, which may be too easy, the precursor alone first goes on depositing at 75 °C in rev-vdW-DF2. Only bare C atoms and chains become graphite, so any other fragments can jam the face, and delay that by over 100 K.", "rev-vdW-DF2": 848.0, "r²SCAN+rVV10": 898.0, "optB88-vdW": 823.0}, {"member": "CoCp(CO)2", "note": "Perhaps lower in rev-vdW-DF2, r²SCAN+rVV10 and optB88-vdW. The precursor's carbon has no sink in the model's main runs, so any that stays shuts the face, and limits the growth by assumption. A lack of deposition by the precursor alone, or a window's upper end, is therefore no sign that it's stable. In the other limit, if its carbon can also become graphite with no barrier, which may be too easy, the precursor alone first goes on depositing at 350 °C in rev-vdW-DF2. Only bare C atoms and chains become graphite, so any other fragments can jam the face, and delay that by over 100 K.", "rev-vdW-DF2": 323.0, "r²SCAN+rVV10": 323.0, "optB88-vdW": 323.0, "RPBE": 448.0}, {"member": "CoCp2", "note": "None up to 923 K in RPBE. Perhaps lower in rev-vdW-DF2, r²SCAN+rVV10 and optB88-vdW. The precursor's carbon has no sink in the model's main runs, so any that stays shuts the face, and limits the growth by assumption. A lack of deposition by the precursor alone, or a window's upper end, is therefore no sign that it's stable. In the other limit, if its carbon can also become graphite with no barrier, which may be too easy, the precursor alone first goes on depositing at 325 °C in rev-vdW-DF2. Only bare C atoms and chains become graphite, so any other fragments can jam the face, and delay that by over 100 K.", "rev-vdW-DF2": 323.0, "r²SCAN+rVV10": 323.0, "optB88-vdW": 323.0}], "agreement": {"margin": 25.0, "all methods but RPBE": {"on_each_member's_sign": {"agree": 11, "disagree": 0}, "on_each_pair's_order": {"agree": 10, "disagree": 0, "too_close_to_tell": 45}}, "all methods": {"on_each_member's_sign": {"agree": 11, "disagree": 0}, "on_each_pair's_order": {"agree": 10, "disagree": 0, "too_close_to_tell": 45}}, "r²SCAN+rVV10 against rev-vdW-DF2": {"on_each_member's_sign": {"agree": 11, "disagree": 0}, "on_each_pair's_order": {"agree": 10, "disagree": 0, "too_close_to_tell": 45}, "mean_difference": 4.55, "mean_absolute_difference_as_percent_of_the_mean_size": 1.2, "mean_absolute_difference_in_changes_between_members_as_percent_of_their_mean_size": 9.5}, "optB88-vdW against rev-vdW-DF2": {"on_each_member's_sign": {"agree": 11, "disagree": 0}, "on_each_pair's_order": {"agree": 10, "disagree": 0, "too_close_to_tell": 45}, "mean_difference": -2.27, "mean_absolute_difference_as_percent_of_the_mean_size": 0.6, "mean_absolute_difference_in_changes_between_members_as_percent_of_their_mean_size": 4.8}, "RPBE against rev-vdW-DF2": {"on_each_member's_sign": {"agree": 2, "disagree": 0}, "on_each_pair's_order": {"agree": 0, "disagree": 0, "too_close_to_tell": 1}, "mean_difference": 62.5, "mean_absolute_difference_as_percent_of_the_mean_size": 19.3, "mean_absolute_difference_in_changes_between_members_as_percent_of_their_mean_size": null}}}, {"quantity": "the lowest temperature at which the precursor by itself goes on depositing if its carbon can also become graphite with no barrier, in K", "methods_and_checks": ["Our own mean-field simulations of thermal ALD on one face of the film, every 25 °C from 50 to 650 °C, with rate constants from plane-wave DFT: rev-vdW-DF2's structures and vibrations, and each functional's single points. Doses are 10 Pa of the precursor for 2 s and 100 Pa of each co-reactant for 10 s. optB88-vdW is close kin to rev-vdW-DF2, and RPBE has no dispersion, which can give a molecule a false barrier to landing. The model has only the film's own surface and buries free carbon only where a quantity says so, so it can miss the decomposition that ends a real window. It assumes that by-products never return, so that an uphill cycle can run, that a dose of Si or B limits itself, and that just one layer of a compound film can react in a cycle, and mixes freely. It also assumes that H and a co-reactant's own species don't crowd the precursor's, though in DFT's layers they do. Many windows rest on that, so a note gives rev-vdW-DF2's value with shared crowding where it differs. Each cycle has its own list of steps, whose choice can change a carbon-bearing precursor's growth hundreds of times, and decide whether there is any. A full layer can jam, since a step's products need their whole size in it, which can give a false lack of growth. Growth can be very sensitive to those sizes: making one residue 7% smaller cut one cycle's a hundredfold, and giving fragments that differ only in H their own sizes, in place of one, moved some onsets by over 200 K, in several functionals alike. Growth counts as the film's where it's near its composition, the precursor doesn't go on depositing with its residues, and no one foreign solid stays favoured, with over one atom a nm² of its foreign elements on the face, through all the doses (in unlimited growth, the precursor's) of the last cycle, or of most of the last ones where they swing. One usually is after some dose, so a real film may be impure. Growth doesn't count as self-limited where a longer dose of the precursor, or of a co-reactant with Al or Zn, was found to raise the deposit steeply, to several layers. All four functionals put every checked deposition from a halide, a carbonyl or RuO4 too far uphill, by about half of its enthalpy's mean size, so a lack of growth, or etching, may be false even where they agree. This model missed our pass mark against published processes (70% of each outcome right, and temperatures within 50 K, better than guessing their median and 75% in order). So did an earlier version, whose cases guided its changes. It ran at its own doses, on flat faces, and is fitted to no case, but wasn't built blind to any. Growth counted, self-limited or not, at any temperature that the paper tried, unless one foreign solid stayed favoured. The figures are rev-vdW-DF2's. Its new cases are too few for a pass. Of 6 processes that grew the metal, it grew it in 3, but all of those are just old cases with one more dose. In 6 that grew an oxide or a nitride, it grew no metal, but nothing else either. For 7 precursors, its temperatures of decomposition were a mean 219 K from the published ones (42% of the absolute temperature; +162 K with its sign), or 120 K (23%; +40 K) if their carbon can become graphite, against 85 K for guessing their median. Many of the published ones are only upper bounds, and one is disputed. On the old cases, which are no test of the changes, it grew the metal in 19 of the 24 that did (RPBE in 4, and rev-vdW-DF2 in 2 if every adsorbate crowds every other), and wrongly in 3 of the 11 that didn't. It was off by 78 K (16%; +58 K) in 18 lowest reported temperatures of growth, against 47 K for guessing, and by 267 K (50%; +255 K) in 8 of decomposition, or 126 K (24%; +37 K) with graphite, against 86 K. Temperatures outside 50 to 650 °C count as those ends, and without graphite 9 of the 15 precursors didn't decompose below 650 °C. Most of the processes that grew the metal burn the ligands of Ru, Rh or Ir, and none confirms the model's growth from a chloride, or of a silicide or an aluminide. The model also missed our pass mark on published processes for Co, Cu, Ni, Pt, W and four nitrides, with no silicide or aluminide among them. They were listed beforehand, but the model was then changed after runs on closely related cycles, and a few weren't calculated. In rev-vdW-DF2 it grew the metal in 13 of 15 that did (7 if every adsorbate crowds every other, and 4 in RPBE), though two of those were only a Cu precursor's own decomposition. The count stayed at 13 until more of nitrogen's steps were added, which made it 14, but that came after these results had been seen, so the gain is no test. It grew the metal in just 2 of 12 more that had been set aside as poorer tests. It grew a conducting nitride in 2 of 10 that did, and only from 450 °C. Of 28 that gave an oxide, another nitride or nothing, it wrongly grew the conductor in 11 (4 with that crowding), and nothing in 14. With O₂ or O₃ as the only co-reactant, all 12 processes of Co, Cu, Ni and W really gave oxides, but it gave the metal in 7. It was off by a mean 122 K (23% of the absolute temperature; +89 K with its sign) in 11 lowest reported temperatures of growth, most of all on the nitrides, against 79 K for guessing their median. In 11 temperatures of decomposition, many only bounds and none on Cu or Ni, it was off by 264 K (51%; +264 K), or 135 K (26%; +84 K) with graphite, against 66 K. Those figures count as 650 °C the 2 that didn't grow below that, and the 7 that didn't decompose (1 with graphite)."], "members": [{"member": "Co(CH2CHCH2)(CO)3", "note": "No temperature can be given in RPBE. With shared crowding, 448 K. Any metal from the precursor by itself grows at this compound face's rates, though it would soon cover the face, so such growth may be false. The precursor's carbon has no sink in the model's main runs, so any that stays shuts the face, and limits the growth by assumption. A lack of deposition by the precursor alone, or a window's upper end, is therefore no sign that it's stable. In the other limit, if its carbon can also become graphite with no barrier, which may be too easy, the precursor alone first goes on depositing at 150 °C in rev-vdW-DF2. Only bare C atoms and chains become graphite, so any other fragments can jam the face, and delay that by over 100 K.", "rev-vdW-DF2": 423.0, "r²SCAN+rVV10": 473.0, "optB88-vdW": 398.0}, {"member": "Co(CO)3(NO)", "note": "No temperature can be given in rev-vdW-DF2, r²SCAN+rVV10 and optB88-vdW. Any metal from the precursor by itself grows at this compound face's rates, though it would soon cover the face, so such growth may be false. The precursor's carbon has no sink in the model's main runs, so any that stays shuts the face, and limits the growth by assumption. A lack of deposition by the precursor alone, or a window's upper end, is therefore no sign that it's stable. In the other limit, if its carbon can also become graphite with no barrier, which may be too easy, the precursor alone still stops up to 650 °C in rev-vdW-DF2. Other residues, or fragments that don't reach bare C, can still shut the face, so that is no sign of stability either. Near or below the simulated amounts of N*, DFT's layers rebuild the face or react, so their saturation is unsure, and a real face may go on reacting.", "RPBE": 848.0}, {"member": "Co(EtCp)2", "note": "No temperature can be given in RPBE. The precursor's carbon has no sink in the model's main runs, so any that stays shuts the face, and limits the growth by assumption. A lack of deposition by the precursor alone, or a window's upper end, is therefore no sign that it's stable. In the other limit, if its carbon can also become graphite with no barrier, which may be too easy, the precursor alone first goes on depositing at 550 °C in rev-vdW-DF2. Only bare C atoms and chains become graphite, so any other fragments can jam the face, and delay that by over 100 K.", "rev-vdW-DF2": 823.0, "r²SCAN+rVV10": 823.0, "optB88-vdW": 798.0}, {"member": "Co(Me-amd)2", "note": "No temperature can be given in RPBE. With shared crowding, 473 K. The precursor's carbon has no sink in the model's main runs, so any that stays shuts the face, and limits the growth by assumption. A lack of deposition by the precursor alone, or a window's upper end, is therefore no sign that it's stable. In the other limit, if its carbon can also become graphite with no barrier, which may be too easy, the precursor alone first goes on depositing at 150 °C in rev-vdW-DF2. Only bare C atoms and chains become graphite, so any other fragments can jam the face, and delay that by over 100 K. Each functional takes free Co(Me-amd)2 at its own lowest spin, with 1 unpaired electron in rev-vdW-DF2, but 3 in r²SCAN+rVV10. On the face they all began from rev-vdW-DF2's spin, so one that favours another may bind it too weakly, by up to several tenths of an eV.", "rev-vdW-DF2": 423.0, "r²SCAN+rVV10": 498.0, "optB88-vdW": 423.0}, {"member": "Co(acac)2", "note": "No temperature can be given in r²SCAN+rVV10 and RPBE. The precursor's carbon has no sink in the model's main runs, so any that stays shuts the face, and limits the growth by assumption. A lack of deposition by the precursor alone, or a window's upper end, is therefore no sign that it's stable. In the other limit, if its carbon can also become graphite with no barrier, which may be too easy, the precursor alone first goes on depositing at 600 °C in rev-vdW-DF2. Only bare C atoms and chains become graphite, so any other fragments can jam the face, and delay that by over 100 K. Each functional takes free Co(acac)2 at its own lowest spin, with 1 unpaired electron in rev-vdW-DF2, but 3 in r²SCAN+rVV10. On the face they all began from rev-vdW-DF2's spin, so one that favours another may bind it too weakly, by up to several tenths of an eV.", "rev-vdW-DF2": 873.0, "optB88-vdW": 923.0}, {"member": "Co(acac)3", "note": "No temperature can be given in RPBE. With shared crowding, 848 K. The precursor's carbon has no sink in the model's main runs, so any that stays shuts the face, and limits the growth by assumption. A lack of deposition by the precursor alone, or a window's upper end, is therefore no sign that it's stable. In the other limit, if its carbon can also become graphite with no barrier, which may be too easy, the precursor alone first goes on depositing at 550 °C in rev-vdW-DF2. Only bare C atoms and chains become graphite, so any other fragments can jam the face, and delay that by over 100 K.", "rev-vdW-DF2": 823.0, "r²SCAN+rVV10": 898.0, "optB88-vdW": 873.0}, {"member": "Co(iPr-amd)2", "note": "No temperature can be given in r²SCAN+rVV10 and RPBE. As the precursor lands, a ligand already lets go of much of its hold on the metal, so its binding includes that, and its first barriers aren't those of the whole molecule. Whether a search finds such a form is partly chance, and can make similar precursors' binding differ by over 2 eV. The precursor's carbon has no sink in the model's main runs, so any that stays shuts the face, and limits the growth by assumption. A lack of deposition by the precursor alone, or a window's upper end, is therefore no sign that it's stable. In the other limit, if its carbon can also become graphite with no barrier, which may be too easy, the precursor alone first goes on depositing at 475 °C in rev-vdW-DF2. Only bare C atoms and chains become graphite, so any other fragments can jam the face, and delay that by over 100 K. Each functional takes free Co(iPr-amd)2 at its own lowest spin, with 1 unpaired electron in rev-vdW-DF2, but 3 in r²SCAN+rVV10 and 3 in RPBE. On the face they all began from rev-vdW-DF2's spin, so one that favours another may bind it too weakly, by up to several tenths of an eV.", "rev-vdW-DF2": 748.0, "optB88-vdW": 723.0}, {"member": "Co(iPr-dad)2", "note": "No temperature can be given in RPBE. The precursor's carbon has no sink in the model's main runs, so any that stays shuts the face, and limits the growth by assumption. A lack of deposition by the precursor alone, or a window's upper end, is therefore no sign that it's stable. In the other limit, if its carbon can also become graphite with no barrier, which may be too easy, the precursor alone first goes on depositing at 475 °C in rev-vdW-DF2. Only bare C atoms and chains become graphite, so any other fragments can jam the face, and delay that by over 100 K.", "rev-vdW-DF2": 748.0, "r²SCAN+rVV10": 923.0, "optB88-vdW": 698.0}, {"member": "Co(tmeda)Cl2", "note": "No temperature can be given in RPBE. With shared crowding, 873 K. The precursor's carbon has no sink in the model's main runs, so any that stays shuts the face, and limits the growth by assumption. A lack of deposition by the precursor alone, or a window's upper end, is therefore no sign that it's stable. In the other limit, if its carbon can also become graphite with no barrier, which may be too easy, the precursor alone first goes on depositing at 500 °C in rev-vdW-DF2. Only bare C atoms and chains become graphite, so any other fragments can jam the face, and delay that by over 100 K.", "rev-vdW-DF2": 773.0, "r²SCAN+rVV10": 898.0, "optB88-vdW": 798.0}, {"member": "Co2(CO)8", "note": "Perhaps lower in optB88-vdW and RPBE. Any metal from the precursor by itself grows at this compound face's rates, though it would soon cover the face, so such growth may be false. The precursor's carbon has no sink in the model's main runs, so any that stays shuts the face, and limits the growth by assumption. A lack of deposition by the precursor alone, or a window's upper end, is therefore no sign that it's stable. In the other limit, if its carbon can also become graphite with no barrier, which may be too easy, the precursor alone first goes on depositing at 75 °C in rev-vdW-DF2. Only bare C atoms and chains become graphite, so any other fragments can jam the face, and delay that by over 100 K.", "rev-vdW-DF2": 348.0, "r²SCAN+rVV10": 373.0, "optB88-vdW": 323.0, "RPBE": 323.0}, {"member": "CoCp(CO)2", "note": "With shared crowding, 673 K. The precursor's carbon has no sink in the model's main runs, so any that stays shuts the face, and limits the growth by assumption. A lack of deposition by the precursor alone, or a window's upper end, is therefore no sign that it's stable. In the other limit, if its carbon can also become graphite with no barrier, which may be too easy, the precursor alone first goes on depositing at 350 °C in rev-vdW-DF2. Only bare C atoms and chains become graphite, so any other fragments can jam the face, and delay that by over 100 K.", "rev-vdW-DF2": 623.0, "r²SCAN+rVV10": 598.0, "optB88-vdW": 673.0, "RPBE": 648.0}, {"member": "CoCp2", "note": "No temperature can be given in RPBE. With shared crowding, 648 K. The precursor's carbon has no sink in the model's main runs, so any that stays shuts the face, and limits the growth by assumption. A lack of deposition by the precursor alone, or a window's upper end, is therefore no sign that it's stable. In the other limit, if its carbon can also become graphite with no barrier, which may be too easy, the precursor alone first goes on depositing at 325 °C in rev-vdW-DF2. Only bare C atoms and chains become graphite, so any other fragments can jam the face, and delay that by over 100 K.", "rev-vdW-DF2": 598.0, "r²SCAN+rVV10": 573.0, "optB88-vdW": 623.0}], "agreement": {"margin": 25.0, "all methods but RPBE": {"on_each_member's_sign": {"agree": 11, "disagree": 0}, "on_each_pair's_order": {"agree": 44, "disagree": 2, "too_close_to_tell": 9}}, "all methods": {"on_each_member's_sign": {"agree": 11, "disagree": 0}, "on_each_pair's_order": {"agree": 44, "disagree": 2, "too_close_to_tell": 9}}, "optB88-vdW against rev-vdW-DF2": {"on_each_member's_sign": {"agree": 11, "disagree": 0}, "on_each_pair's_order": {"agree": 47, "disagree": 0, "too_close_to_tell": 8}, "mean_difference": 4.55, "mean_absolute_difference_as_percent_of_the_mean_size": 4.9, "mean_absolute_difference_in_changes_between_members_as_percent_of_their_mean_size": 19.9}, "r²SCAN+rVV10 against rev-vdW-DF2": {"on_each_member's_sign": {"agree": 9, "disagree": 0}, "on_each_pair's_order": {"agree": 28, "disagree": 2, "too_close_to_tell": 6}, "mean_difference": 52.8, "mean_absolute_difference_as_percent_of_the_mean_size": 10.3, "mean_absolute_difference_in_changes_between_members_as_percent_of_their_mean_size": 36.7}, "RPBE against rev-vdW-DF2": {"on_each_member's_sign": {"agree": 2, "disagree": 0}, "on_each_pair's_order": {"agree": 1, "disagree": 0}, "mean_difference": 0.0, "mean_absolute_difference_as_percent_of_the_mean_size": 5.1, "mean_absolute_difference_in_changes_between_members_as_percent_of_their_mean_size": 18.2}}}, {"quantity": "the width of the film's window of self-limited growth up to 400 °C, in K (25 for each temperature in it)", "methods_and_checks": ["Our own mean-field simulations of thermal ALD on one face of the film, every 25 °C from 50 to 650 °C, with rate constants from plane-wave DFT: rev-vdW-DF2's structures and vibrations, and each functional's single points. Doses are 10 Pa of the precursor for 2 s and 100 Pa of each co-reactant for 10 s. optB88-vdW is close kin to rev-vdW-DF2, and RPBE has no dispersion, which can give a molecule a false barrier to landing. The model has only the film's own surface and buries free carbon only where a quantity says so, so it can miss the decomposition that ends a real window. It assumes that by-products never return, so that an uphill cycle can run, that a dose of Si or B limits itself, and that just one layer of a compound film can react in a cycle, and mixes freely. It also assumes that H and a co-reactant's own species don't crowd the precursor's, though in DFT's layers they do. Many windows rest on that, so a note gives rev-vdW-DF2's value with shared crowding where it differs. Each cycle has its own list of steps, whose choice can change a carbon-bearing precursor's growth hundreds of times, and decide whether there is any. A full layer can jam, since a step's products need their whole size in it, which can give a false lack of growth. Growth can be very sensitive to those sizes: making one residue 7% smaller cut one cycle's a hundredfold, and giving fragments that differ only in H their own sizes, in place of one, moved some onsets by over 200 K, in several functionals alike. Growth counts as the film's where it's near its composition, the precursor doesn't go on depositing with its residues, and no one foreign solid stays favoured, with over one atom a nm² of its foreign elements on the face, through all the doses (in unlimited growth, the precursor's) of the last cycle, or of most of the last ones where they swing. One usually is after some dose, so a real film may be impure. Growth doesn't count as self-limited where a longer dose of the precursor, or of a co-reactant with Al or Zn, was found to raise the deposit steeply, to several layers. All four functionals put every checked deposition from a halide, a carbonyl or RuO4 too far uphill, by about half of its enthalpy's mean size, so a lack of growth, or etching, may be false even where they agree. This model missed our pass mark against published processes (70% of each outcome right, and temperatures within 50 K, better than guessing their median and 75% in order). So did an earlier version, whose cases guided its changes. It ran at its own doses, on flat faces, and is fitted to no case, but wasn't built blind to any. Growth counted, self-limited or not, at any temperature that the paper tried, unless one foreign solid stayed favoured. The figures are rev-vdW-DF2's. Its new cases are too few for a pass. Of 6 processes that grew the metal, it grew it in 3, but all of those are just old cases with one more dose. In 6 that grew an oxide or a nitride, it grew no metal, but nothing else either. For 7 precursors, its temperatures of decomposition were a mean 219 K from the published ones (42% of the absolute temperature; +162 K with its sign), or 120 K (23%; +40 K) if their carbon can become graphite, against 85 K for guessing their median. Many of the published ones are only upper bounds, and one is disputed. On the old cases, which are no test of the changes, it grew the metal in 19 of the 24 that did (RPBE in 4, and rev-vdW-DF2 in 2 if every adsorbate crowds every other), and wrongly in 3 of the 11 that didn't. It was off by 78 K (16%; +58 K) in 18 lowest reported temperatures of growth, against 47 K for guessing, and by 267 K (50%; +255 K) in 8 of decomposition, or 126 K (24%; +37 K) with graphite, against 86 K. Temperatures outside 50 to 650 °C count as those ends, and without graphite 9 of the 15 precursors didn't decompose below 650 °C. Most of the processes that grew the metal burn the ligands of Ru, Rh or Ir, and none confirms the model's growth from a chloride, or of a silicide or an aluminide. The model also missed our pass mark on published processes for Co, Cu, Ni, Pt, W and four nitrides, with no silicide or aluminide among them. They were listed beforehand, but the model was then changed after runs on closely related cycles, and a few weren't calculated. In rev-vdW-DF2 it grew the metal in 13 of 15 that did (7 if every adsorbate crowds every other, and 4 in RPBE), though two of those were only a Cu precursor's own decomposition. The count stayed at 13 until more of nitrogen's steps were added, which made it 14, but that came after these results had been seen, so the gain is no test. It grew the metal in just 2 of 12 more that had been set aside as poorer tests. It grew a conducting nitride in 2 of 10 that did, and only from 450 °C. Of 28 that gave an oxide, another nitride or nothing, it wrongly grew the conductor in 11 (4 with that crowding), and nothing in 14. With O₂ or O₃ as the only co-reactant, all 12 processes of Co, Cu, Ni and W really gave oxides, but it gave the metal in 7. It was off by a mean 122 K (23% of the absolute temperature; +89 K with its sign) in 11 lowest reported temperatures of growth, most of all on the nitrides, against 79 K for guessing their median. In 11 temperatures of decomposition, many only bounds and none on Cu or Ni, it was off by 264 K (51%; +264 K), or 135 K (26%; +84 K) with graphite, against 66 K. Those figures count as 650 °C the 2 that didn't grow below that, and the 7 that didn't decompose (1 with graphite)."], "members": [{"member": "Co(CH2CHCH2)(CO)3", "note": "Any metal from the precursor by itself grows at this compound face's rates, though it would soon cover the face, so such growth may be false. The precursor's carbon has no sink in the model's main runs, so any that stays shuts the face, and limits the growth by assumption. A lack of deposition by the precursor alone, or a window's upper end, is therefore no sign that it's stable. In the other limit, if its carbon can also become graphite with no barrier, which may be too easy, the precursor alone first goes on depositing at 150 °C in rev-vdW-DF2. Only bare C atoms and chains become graphite, so any other fragments can jam the face, and delay that by over 100 K. In rev-vdW-DF2 at 375 to 400 °C a dose converts or removes nearly all of the main solid in the one layer within reach, so with a deeper reach it might go on.", "rev-vdW-DF2": 0.0, "optB88-vdW": 0.0, "RPBE": 0.0}, {"member": "Co(CO)3(NO)", "note": "Any metal from the precursor by itself grows at this compound face's rates, though it would soon cover the face, so such growth may be false. The precursor's carbon has no sink in the model's main runs, so any that stays shuts the face, and limits the growth by assumption. A lack of deposition by the precursor alone, or a window's upper end, is therefore no sign that it's stable. In the other limit, if its carbon can also become graphite with no barrier, which may be too easy, the precursor alone still stops up to 650 °C in rev-vdW-DF2. Other residues, or fragments that don't reach bare C, can still shut the face, so that is no sign of stability either. Growth counts as self-limited at 225 to 300 °C in RPBE, though it's unlimited at a lower temperature. Only thresholds tell the two apart, so it may still rise in step with the dose. At 275 °C in rev-vdW-DF2; 350 to 375 °C in r²SCAN+rVV10 the cycles don't settle, but swing, and their mean is given. Such swings need the model's uniform layer, and may not be real. In rev-vdW-DF2 at 350 to 400 °C a dose converts or removes nearly all of the main solid in the one layer within reach, so with a deeper reach it might go on. Near or below the simulated amounts of N*, DFT's layers rebuild the face or react, so their saturation is unsure, and a real face may go on reacting.", "rev-vdW-DF2": 0.0, "optB88-vdW": 0.0, "RPBE": 0.0}, {"member": "Co(EtCp)2", "note": "The precursor's carbon has no sink in the model's main runs, so any that stays shuts the face, and limits the growth by assumption. A lack of deposition by the precursor alone, or a window's upper end, is therefore no sign that it's stable. In the other limit, if its carbon can also become graphite with no barrier, which may be too easy, the precursor alone first goes on depositing at 550 °C in rev-vdW-DF2. Only bare C atoms and chains become graphite, so any other fragments can jam the face, and delay that by over 100 K.", "rev-vdW-DF2": 0.0, "optB88-vdW": 0.0, "RPBE": 0.0}, {"member": "Co(Me-amd)2", "note": "With shared crowding, 50 K. The precursor's carbon has no sink in the model's main runs, so any that stays shuts the face, and limits the growth by assumption. A lack of deposition by the precursor alone, or a window's upper end, is therefore no sign that it's stable. In the other limit, if its carbon can also become graphite with no barrier, which may be too easy, the precursor alone first goes on depositing at 150 °C in rev-vdW-DF2. Only bare C atoms and chains become graphite, so any other fragments can jam the face, and delay that by over 100 K. Each functional takes free Co(Me-amd)2 at its own lowest spin, with 1 unpaired electron in rev-vdW-DF2, but 3 in r²SCAN+rVV10. On the face they all began from rev-vdW-DF2's spin, so one that favours another may bind it too weakly, by up to several tenths of an eV. At 175 and 250 °C in optB88-vdW the cycles don't settle, but swing, and their mean is given. Such swings need the model's uniform layer, and may not be real. In rev-vdW-DF2 at 350 to 400 °C a dose converts or removes nearly all of the main solid in the one layer within reach, so with a deeper reach it might go on.", "rev-vdW-DF2": 0.0, "optB88-vdW": 0.0, "RPBE": 0.0}, {"member": "Co(acac)2", "note": "The precursor's carbon has no sink in the model's main runs, so any that stays shuts the face, and limits the growth by assumption. A lack of deposition by the precursor alone, or a window's upper end, is therefore no sign that it's stable. In the other limit, if its carbon can also become graphite with no barrier, which may be too easy, the precursor alone first goes on depositing at 600 °C in rev-vdW-DF2. Only bare C atoms and chains become graphite, so any other fragments can jam the face, and delay that by over 100 K. Each functional takes free Co(acac)2 at its own lowest spin, with 1 unpaired electron in rev-vdW-DF2, but 3 in r²SCAN+rVV10. On the face they all began from rev-vdW-DF2's spin, so one that favours another may bind it too weakly, by up to several tenths of an eV.", "rev-vdW-DF2": 0.0, "optB88-vdW": 0.0, "RPBE": 0.0}, {"member": "Co(acac)3", "note": "The precursor's carbon has no sink in the model's main runs, so any that stays shuts the face, and limits the growth by assumption. A lack of deposition by the precursor alone, or a window's upper end, is therefore no sign that it's stable. In the other limit, if its carbon can also become graphite with no barrier, which may be too easy, the precursor alone first goes on depositing at 550 °C in rev-vdW-DF2. Only bare C atoms and chains become graphite, so any other fragments can jam the face, and delay that by over 100 K.", "rev-vdW-DF2": 0.0, "optB88-vdW": 0.0, "RPBE": 0.0}, {"member": "Co(iPr-amd)2", "note": "As the precursor lands, a ligand already lets go of much of its hold on the metal, so its binding includes that, and its first barriers aren't those of the whole molecule. Whether a search finds such a form is partly chance, and can make similar precursors' binding differ by over 2 eV. The precursor's carbon has no sink in the model's main runs, so any that stays shuts the face, and limits the growth by assumption. A lack of deposition by the precursor alone, or a window's upper end, is therefore no sign that it's stable. In the other limit, if its carbon can also become graphite with no barrier, which may be too easy, the precursor alone first goes on depositing at 475 °C in rev-vdW-DF2. Only bare C atoms and chains become graphite, so any other fragments can jam the face, and delay that by over 100 K. Each functional takes free Co(iPr-amd)2 at its own lowest spin, with 1 unpaired electron in rev-vdW-DF2, but 3 in r²SCAN+rVV10 and 3 in RPBE. On the face they all began from rev-vdW-DF2's spin, so one that favours another may bind it too weakly, by up to several tenths of an eV.", "rev-vdW-DF2": 0.0, "optB88-vdW": 0.0, "RPBE": 0.0}, {"member": "Co(iPr-dad)2", "note": "The precursor's carbon has no sink in the model's main runs, so any that stays shuts the face, and limits the growth by assumption. A lack of deposition by the precursor alone, or a window's upper end, is therefore no sign that it's stable. In the other limit, if its carbon can also become graphite with no barrier, which may be too easy, the precursor alone first goes on depositing at 475 °C in rev-vdW-DF2. Only bare C atoms and chains become graphite, so any other fragments can jam the face, and delay that by over 100 K.", "rev-vdW-DF2": 0.0, "optB88-vdW": 0.0, "RPBE": 0.0}, {"member": "Co(tmeda)Cl2", "note": "The precursor's carbon has no sink in the model's main runs, so any that stays shuts the face, and limits the growth by assumption. A lack of deposition by the precursor alone, or a window's upper end, is therefore no sign that it's stable. In the other limit, if its carbon can also become graphite with no barrier, which may be too easy, the precursor alone first goes on depositing at 500 °C in rev-vdW-DF2. Only bare C atoms and chains become graphite, so any other fragments can jam the face, and delay that by over 100 K. In rev-vdW-DF2 at 350 to 400 °C a dose converts or removes nearly all of the main solid in the one layer within reach, so with a deeper reach it might go on.", "rev-vdW-DF2": 0.0, "optB88-vdW": 0.0, "RPBE": 0.0}, {"member": "Co2(CO)8", "note": "Any metal from the precursor by itself grows at this compound face's rates, though it would soon cover the face, so such growth may be false. The precursor's carbon has no sink in the model's main runs, so any that stays shuts the face, and limits the growth by assumption. A lack of deposition by the precursor alone, or a window's upper end, is therefore no sign that it's stable. In the other limit, if its carbon can also become graphite with no barrier, which may be too easy, the precursor alone first goes on depositing at 75 °C in rev-vdW-DF2. Only bare C atoms and chains become graphite, so any other fragments can jam the face, and delay that by over 100 K.", "rev-vdW-DF2": 0.0, "optB88-vdW": 0.0, "RPBE": 0.0}, {"member": "CoCl2", "note": "For this halide the functionals may err downhill. rev-vdW-DF2's enthalpy of 1/2 [CoCl2]2(g) → Co(s) + Cl2(g) at 25 °C is 0.99 eV, 40% under ωB97M-V's 1.66 (which uses the metal's measured sublimation), and optB88-vdW's is near it. So their growth, above all by the precursor alone, may be false or begin too cold. Any metal from the precursor by itself grows at this compound face's rates, though it would soon cover the face, so such growth may be false. AlCl3 leaves as fast as its vapour pressure in the model allows at 50 °C in r²SCAN+rVV10. That rate is an upper bound, and the pressure can be several powers of ten off, so any etching, onset or end of growth there is unsure. In rev-vdW-DF2 CoCl2's dose is over 10,000 times its vapour pressure at 50 to 225 °C, so it would probably just condense there. The model doesn't let it, so any growth there may be false. Growth counts as self-limited at 350 °C in RPBE, but may not be saturated, since at up to 100 K less the deposit rises steeply with a longer dose. At 125 to 225 °C in r²SCAN+rVV10 the cycles don't settle, but swing, and their mean is given. Such swings need the model's uniform layer, and may not be real. In rev-vdW-DF2 at 225 to 400 °C a dose converts or removes nearly all of the main solid in the one layer within reach, so with a deeper reach it might go on.", "rev-vdW-DF2": 0.0, "optB88-vdW": 0.0, "RPBE": 0.0}, {"member": "CoCp(CO)2", "note": "The precursor's carbon has no sink in the model's main runs, so any that stays shuts the face, and limits the growth by assumption. A lack of deposition by the precursor alone, or a window's upper end, is therefore no sign that it's stable. In the other limit, if its carbon can also become graphite with no barrier, which may be too easy, the precursor alone first goes on depositing at 350 °C in rev-vdW-DF2. Only bare C atoms and chains become graphite, so any other fragments can jam the face, and delay that by over 100 K. At 325 °C in r²SCAN+rVV10, where no growth is given, Co starts to deposit within 200 more cycles, though perhaps not as the pure film. A functional was run so long at one temperature at most, so growth may start late at others too. At 375 °C in rev-vdW-DF2; 400 °C in optB88-vdW the cycles don't settle, but swing, and their mean is given. Such swings need the model's uniform layer, and may not be real. In rev-vdW-DF2 at 375 °C a dose converts or removes nearly all of the main solid in the one layer within reach, so with a deeper reach it might go on.", "rev-vdW-DF2": 0.0, "optB88-vdW": 0.0, "RPBE": 0.0}, {"member": "CoCp2", "note": "The precursor's carbon has no sink in the model's main runs, so any that stays shuts the face, and limits the growth by assumption. A lack of deposition by the precursor alone, or a window's upper end, is therefore no sign that it's stable. In the other limit, if its carbon can also become graphite with no barrier, which may be too easy, the precursor alone first goes on depositing at 325 °C in rev-vdW-DF2. Only bare C atoms and chains become graphite, so any other fragments can jam the face, and delay that by over 100 K. At 325 °C in r²SCAN+rVV10, where no growth is given, Co starts to deposit within 200 more cycles, though perhaps not as the pure film. A functional was run so long at one temperature at most, so growth may start late at others too. At 375 °C in rev-vdW-DF2; 400 °C in optB88-vdW the cycles don't settle, but swing, and their mean is given. Such swings need the model's uniform layer, and may not be real.", "rev-vdW-DF2": 0.0, "optB88-vdW": 0.0, "RPBE": 0.0}, {"member": "CoH(PF3)4", "note": "Any metal from the precursor by itself grows at this compound face's rates, though it would soon cover the face, so such growth may be false. AlF leaves as fast as its vapour pressure in the model allows at 275 °C in rev-vdW-DF2. That rate is an upper bound, and the pressure can be several powers of ten off, so any etching, onset or end of growth there is unsure.", "rev-vdW-DF2": 0.0, "optB88-vdW": 0.0, "RPBE": 0.0}]}]}